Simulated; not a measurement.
{"reaction": "SiH2Cl2 + H2O2 → SiH2ClOOH + HCl", "what": "Protolysis in the gas: the OOH of H2O2 takes the place of Cl on Si, and that leaves with its H.", "about": "One reaction of two uncharged molecules in the gas. The first is a precursor for atomic layer or chemical vapour deposition, a fragment of one or the product of its earlier exchanges, and the other a co-reactant, etchant, by-product or radical that it may meet. Such reactions run where doses overlap, and are only analogues of those on a surface. The reaction was listed by rule, so the same pair may react faster in another way, and its molecules may never have been made. Each is taken as a monomer, though some, such as BH3 and many of Al's, dimerise. Formulas show which atoms are joined, and no multiple bonds.", "method": {"program": "PySCF 2.15.1, in Gaussian basis sets with density fitting. Elements beyond Kr have scalar-relativistic core potentials, and lighter ones no relativity.", "search": "The learned potential OrbMol-v2 searched each molecule's shapes, conformers and spins. It sought the path from random guesses with the bonds half made, and by drawing the free molecules together, and followed each saddle down on both sides. Isomers of one complex are taken to interconvert freely.", "structures": "The lowest few forms of each molecule and the lowest path's saddles were relaxed in ωB97X-D3(BJ), in def2-TZVP with def2-SVP on C and H. So were that path's intermediates, and the reactants' complex and the deepest one where the potential binds them by over 34 kJ/mol, in one whole spin. That functional also gave the harmonic vibrations (by finite differences), the dipoles, the Mayer bond orders and the Hirshfeld charges, whose free atoms are spherical, spin-restricted Hartree–Fock ones.", "energies": "Single points on those structures in def2-TZVPD, with no counterpoise correction. ωB97M-V is the main method, and each molecule has the spin that is lowest in it. Open shells are unrestricted, and so is a singlet saddle, pair's complex or molecule with a partly filled d shell, where ωB97X-D3(BJ) finds that lower. Those states were tested for stability only in that functional, from which the others start. The d⁰ molecules of Cr, Ru and Os were tested too, unless a doubt says otherwise, but are taken as open shells only where all four functionals prefer that by 8 kJ/mol or more, since exact exchange favours it. Other singlet molecules are restricted and untested. r²SCAN has no exact exchange, and usually puts barriers too low. Spin–orbit coupling is left out, but for the levels of free O, OH and halogen atoms, which are from separate first-order PBE0 runs in our DFT code.", "CCSD(T)": "On restricted Hartree–Fock orbitals with a frozen core, in def2-TZVPP, plus MP2's change on going to def2-QZVPP. It isn't extrapolated to a complete basis. Transition metals' outer s and p shells, and the d shells of Ga to Br and In to I, are correlated in these valence bases with no counterpoise correction, which overbinds their saddles and complexes (by up to 26 kJ/mol, or 39%, in a few tests in MP2).", "thermal_terms": "Ideal gases at 1 bar, of rigid rotors with unscaled harmonic vibrations, each in one conformer. The entropy of modes under about 100 cm⁻¹ is damped by Grimme's formula. All the methods share these terms.", "rates": "Transition-state theory from the free reactants over each saddle, with Eckart's tunnelling. That is in series with their meeting, as hard spheres 5 Å across, and with the products' parting, by detailed balance with such a meeting (or for a single product, with its falling apart at kT/h). They're forward rates, in the limit of high pressure, with any complex in a steady state. An error of 10 kJ/mol changes one eightfold at 300 °C. The shared entropies' error can be tenfold too, and isn't in the spread."}, "known_errors": ["Against measurements on small molecules, ωB97M-V missed three of our five marks. Its reaction enthalpies are off by 7 kJ/mol on average (8%) in 27 cases with no transition metal, which passed, and by 20 (24%) in 14 with one, which missed. Its 16 rates of abstraction are off threefold on average, which passed. Its 12 other rates are off twentyfold, and their changes between like cases by 106%, which missed. The worst are its only two of transition metals: Ti(NMe2)4 with NH3 is ten million times too slow, for no known reason, and Fe(CO)4 with H2, which changes spin, 20,000 times too fast. Its 20 activation energies are off by 7 kJ/mol (42%), which missed. In that order CCSD(T), which lacks that Ti case, is off by 6%, 16%, elevenfold, eightfold and 21%. Four more cases have no calculated rate. Nearly all the rates are of silanes and germanes, and none is of Mo, W, Ru, Rh or Ir, nor of an exchange between centres, a silylation, an addition to an oxo or a transfer of O.", "In 47 random cases with a rate, most of them small, a separate search from other random starts gave one over ten times higher in 1 (2%), by 300,000 times, and over ten times lower in 2.", "DFT refines only the potential's lowest saddle for a stage, unless that fails. "], "molecules": {"SiH2Cl2": {"spin": "singlet", "reacting_bonds": ["Si–Cl 2.04 Å, order 1.18"], "charges_e": ["Si +0.35"], "dipole_D": 1.23, "symmetry_number": 2}, "H2O2": {"spin": "singlet", "reacting_bonds": ["H–O 0.97 Å, order 0.98"], "dipole_D": 1.85, "symmetry_number": 2}, "SiH2ClOOH": {"spin": "singlet", "reacting_bonds": ["Si–O 1.67 Å, order 1.07; summed over that group's 2 donor atoms, 1.18"], "charges_e": ["Si +0.40"], "dipole_D": 0.36, "symmetry_number": 1}, "HCl": {"spin": "singlet", "reacting_bonds": ["H–Cl 1.28 Å, order 0.99"], "dipole_D": 1.26, "symmetry_number": 1}}, "reaction_enthalpy_at_298_K_kJ_mol": {"ωB97M-V": -1.0, "PW6B95-D3(BJ)": 2.0, "PBE0-D3(BJ)": 6.2, "r²SCAN-D4": -1.9, "CCSD(T)": -3.3, "range": "9.5 kJ/mol, of values near zero", "signs": "differ"}, "of_which_zero_point_kJ_mol": -9.1, "reaction_entropy_at_298_K_J_mol_K": -9.9, "ωB97M-V_reaction_free_energy_at_1_bar_kJ_mol": {"100 °C": 2.7, "200 °C": 3.6, "300 °C": 4.4, "400 °C": 5.0}, "paths": [{"whole_spin": "singlet", "tries": 240, "path": "The lowest found. A lower one may exist.", "stages": [{"saddle_between": "the reactants' complex and the products' complex, by descents in DFT", "imaginary_mode_cm-1": "414i", "enthalpy_over_the_free_reactants_at_298_K_kJ_mol": {"ωB97M-V": 64.0, "PW6B95-D3(BJ)": 64.6, "PBE0-D3(BJ)": 57.9, "r²SCAN-D4": 49.6, "CCSD(T)": 71.2, "range": "21.6 kJ/mol, 35% of their mean size", "signs": "agree"}, "of_which_zero_point_kJ_mol": -3.8, "entropy_at_298_K_J_mol_K": -162.2, "parting": ["Si–Cl 2.55 Å, order 0.52", "H–O 1.12 Å, order 0.57"], "forming": ["Si–O 1.81 Å, order 0.75; summed over that group's 2 donor atoms, 0.81", "H–Cl 1.66 Å, order 0.41"], "charge_on_the_first_reactants_atoms_e": -0.15, "structure_Å": "Cl 0.00 0.00 0.00; Si -2.37 -0.35 -0.87; H -2.40 -1.49 0.05; H -1.76 -0.35 -2.20; Cl -4.41 -0.12 -1.33; O -2.27 1.25 -0.05; H -1.23 1.07 0.33; O -3.20 1.41 1.02; H -4.04 1.41 0.51"}]}], "rates": {"°C": [100, 200, 300, 400], "log10_rate_constant_cm3_per_molecule_and_s": {"ωB97M-V": [-23.8, -21.7, -20.3, -19.3], "PW6B95-D3(BJ)": [-23.9, -21.8, -20.4, -19.4], "PBE0-D3(BJ)": [-22.9, -21.1, -19.8, -18.9], "r²SCAN-D4": [-21.8, -20.1, -19.0, -18.2], "CCSD(T)": [-24.8, -22.5, -21.0, -19.9], "range": [3.0, 2.4, 2.0, 1.7]}, "ωB97M-V_log10_chance_per_collision": [-14.4, -12.4, -11.1, -10.1], "ωB97M-V_limited_at_300_°C_by": "a saddle", "ωB97M-V_tunnelling_factor_at_the_highest_saddle": [1.1, 1.1, 1.0, 1.0]}, "doubts": ["Some of these results are doubtful; see the notes after them."], "notes_on_the_results": {"doubts": ["On the potential the singlet saddle's descent towards the reactants stops in a strained form, about 47 kJ/mol over them. The way between the two wasn't sought, so the barrier may be higher."]}, "run_times": ["search over shapes, conformers and spins, with the learned potential OrbMol-v2, 4 runs (2 to 7 atoms): 10 to 27 s each on 4 vCPUs (AMD EPYC, Intel Xeon).", "ωB97X-D3(BJ) relaxations and vibrations, and single points in four functionals, in PySCF, 3 runs (2 to 5 atoms): 8 to 66 s each on 4 vCPUs (AMD EPYC).", "ωB97X-D3(BJ) relaxations and vibrations, and single points in four functionals, in PySCF (7 atoms): 155 s on 8 vCPUs (AMD EPYC).", "search for a reaction's path, with the learned potential OrbMol-v2, 2 runs (9 atoms): 100 to 331 s each on 16 vCPUs (AMD EPYC, Intel Xeon).", "ωB97X-D3(BJ) saddle search and vibrations, and single points in four functionals, in PySCF (9 atoms): 372 s on 8 vCPUs (AMD EPYC).", "CCSD(T) in a triple-zeta basis, and MP2 in that and a quadruple-zeta one, in PySCF, 2 runs (7 to 9 atoms): 74 to 256 s each on 8 vCPUs (AMD EPYC).", "CCSD(T) in a triple-zeta basis, and MP2 in that and a quadruple-zeta one, in PySCF, 3 runs (2 to 5 atoms): 4 to 63 s each on 4 vCPUs (AMD EPYC)."]}